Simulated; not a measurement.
{"formula": "Co2RhTe6", "space_group": "C2/m", "property": "Bader charges", "method": {"name": "r²SCAN, with Bader's analysis of the density", "program": "our DFT code", "known_error": "In our tests on over 100 crystals, our DFT code's and VASP's mean charges of an element differed by 0.01 e in the median, and by about 0.3 e at most, in perchlorates, where our DFT code's match a calculation with all the electrons."}, "notes": ["Sites are numbered by element in the order of the structure's list, and are given only where an element's atoms differ by 0.05 e or more.", "A Bader charge is not an oxidation state: in a salt it's usually smaller, and in an alloy it also counts how the atoms share the space.", "Our own script averages the atoms' charges, and gives any maximum of the density on a bond between two like atoms of a non-metal or metalloid to those atoms.", "Electrons between the atoms, as in an electride, count as an atom's unless the density has a maximum there.", "The values leave out spin–orbit coupling."], "structure": {"cell": {"a": 19.51, "b": 3.896, "c": 5.399, "beta": 90.24}, "sites": [["Co", "4i", 0.3402, 0, 0.4898], ["Rh", "2a", 0, 0, 0], ["Te", "4i", 0.1224, 0, 0.7812], ["Te", "4i", 0.2163, 0, 0.2742], ["Te", "4i", 0.453, 0, 0.7118]], "relaxed_in": "r²SCAN", "starting_structure": "a guess, made by putting other elements into another crystal's structure, and relaxing or resizing it with learned potentials"}, "values": {"mean_charges_e": {"Co": 0.14, "Rh": -0.19, "Te": -0.01}, "charges_of_unlike_sites_e": {"Te1": -0.08, "Te2": -0.05, "Te3": 0.09}, "mean_basin_volumes_Å3": {"Co": 12.5, "Rh": 17.7, "Te": 27.1}}, "ground_state": {"method": "r²SCAN", "program": "our DFT code", "energy_above_hull_meV_per_atom": 14, "magnetic_order": "none"}, "run_times": {"this_property": ["Our DFT code, r²SCAN single point with Bader charges (9 atoms, 450 k-points): 16 s on 16 vCPUs (AMD EPYC)."]}}